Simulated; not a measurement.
{"formula": "TiPdAg", "space_group": "I4mm", "property": "Bader charges", "method": {"name": "r²SCAN, with Bader's analysis of the density", "program": "our DFT code", "known_error": "In our tests on over 100 crystals, our DFT code's and VASP's mean charges of an element differed by 0.01 e in the median, and by about 0.3 e at most, in perchlorates, where our DFT code's match a calculation with all the electrons."}, "notes": ["A Bader charge is not an oxidation state: in a salt it's usually smaller, and in an alloy it also counts how the atoms share the space.", "Our own script averages the atoms' charges, and gives any maximum of the density on a bond between two like atoms of a non-metal or metalloid to those atoms.", "Electrons between the atoms, as in an electride, count as an atom's unless the density has a maximum there."], "structure": {"cell": {"a": 3.331, "c": 8.644}, "sites": [["Ti", "2a", 0, 0, 0], ["Pd", "2a", 0, 0, 0.3541], ["Ag", "2a", 0, 0, 0.6759]], "relaxed_in": "r²SCAN", "starting_structure": "a guess, made by putting other elements into a structure that a learned potential had relaxed, and scaling its cell"}, "values": {"mean_charges_e": {"Ti": 1.51, "Pd": -0.94, "Ag": -0.57}, "mean_basin_volumes_Å3": {"Ti": 10.2, "Pd": 19.2, "Ag": 18.6}}, "ground_state": {"method": "r²SCAN", "program": "our DFT code", "energy_above_hull_meV_per_atom": 31, "magnetic_order": "none"}, "run_times": {"this_property": ["Our DFT code, r²SCAN single point with Bader charges (3 atoms, 4,608 k-points): 17 s on 4 vCPUs (AMD EPYC)."]}}